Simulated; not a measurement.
{"formula": "BiCm3O3", "space_group": "C2/m", "property": "Bader charges", "method": {"name": "r²SCAN, with Bader's analysis of the density", "program": "our DFT code", "known_error": "In our tests on over 100 crystals, our DFT code's and VASP's mean charges of an element differed by 0.01 e in the median, and by about 0.3 e at most, in perchlorates, where our DFT code's match a calculation with all the electrons."}, "notes": ["Sites are numbered by element in the order of the structure's list, and are given only where an element's atoms differ by 0.05 e or more.", "A Bader charge is not an oxidation state: in a salt it's usually smaller, and in an alloy it also counts how the atoms share the space.", "Our own script averages the atoms' charges, and gives any maximum of the density on a bond between two like atoms of a non-metal or metalloid to those atoms.", "The values leave out spin–orbit coupling.", "The remaining notes are on the crystal's structure and ground state.", "Nearly all the compounds of Cm from which the hull is built are copies of like elements' compounds, so a missing competing phase is likelier than usual.", "The ground state's band edges weren't searched for again with spin–orbit coupling, so its gap with that may be too wide. The ground state's two gaps alone don't show whether spin–orbit coupling has inverted the bands.", "With spin–orbit coupling a gap in r²SCAN is usually too narrow, unless the bands are inverted, so it needn't be nearer the real one than the gap without.", "r²SCAN can choose the wrong magnetic order, or give one to a crystal that really has none."], "caution": "The crystal's structure or ground state is in some doubt; see the notes after the results.", "structure": {"cell": {"a": 13.545, "b": 4.002, "c": 12.071, "beta": 118.85}, "sites": [["Bi", "4i", 0.1221, 0, 0.1809], ["Cm", "4i", 0.1521, 0, 0.7042], ["Cm", "4i", 0.371, 0, 0.5996], ["Cm", "4i", 0.3801, 0, 0.0586], ["O", "4i", 0.1593, 0, 0.511], ["O", "4i", 0.1903, 0, 0.9101], ["O", "4i", 0.437, 0, 0.2988]], "relaxed_in": "r²SCAN", "starting_structure": "a guess, made by putting other elements into another crystal's structure, with its cell estimated from like compounds, by learned potentials and a fit to DFT's volumes"}, "values": {"mean_charges_e": {"Bi": -1.46, "Cm": 1.87, "O": -1.38}, "charges_of_unlike_sites_e": {"O1": -1.4, "O2": -1.35, "O3": -1.39}, "mean_basin_volumes_Å3": {"Bi": 40.4, "Cm": 19.8, "O": 14.5}}, "ground_state": {"method": "r²SCAN", "program": "our DFT code", "energy_above_hull_meV_per_atom": 0, "magnetic_order": "antiferromagnetic"}, "notes_on_the_results": {"notes": ["The remaining notes are on the crystal's structure and ground state.", "In r²SCAN, a gap as narrow as this crystal's is often half the real one, or less."]}, "run_times": {"this_property": ["Our DFT code, r²SCAN single point with Bader charges (28 atoms, 80 k-points, spin-polarised): 1.8 min on 16 vCPUs (Intel Xeon)."]}}